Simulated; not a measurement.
{"title": "On fluorinated α-Al₂O₃(0001), with 10.2 F per nm², AlCl(CH₃)₂ hands one Cl to one Al atom that has 2 already, and leaves with one of the surface's halogen atoms", "sort": "barrier of a ligand exchange", "series": [{"series": "On fluorides and fluorinated surfaces, AlCl(CH₃)₂ hands one Cl to a metal atom that has 2 already, and leaves with one of the surface's halogen atoms", "what_changes": "the surface", "here": "fluorinated α-Al₂O₃(0001), with 10.2 F per nm²"}, {"series": "On fluorinated α-Al₂O₃(0001), with 10.2 F per nm², a reagent hands one Cl to one Al atom that has 2 already, and leaves with one of the surface's halogen atoms", "what_changes": "the reagent", "here": "AlCl(CH₃)₂"}, {"series": "On fluorinated α-Al₂O₃(0001), with 10.2 F per nm², AlCl(CH₃)₂ hands one Cl after another to one Al atom", "what_changes": "the number that the atom has already", "here": 2}], "method": "The structures were to be converged with r²SCAN+rVV10 on a slab, in the DFT code, after any search for them with a learned potential.", "no_result": "The path has a hump, beyond which no minimum was found. Nor did the potential find a product that holds together.", "run_times": ["search for low forms with the learned potential PET-MAD and D3(BJ), 3 runs (154 atoms): 1,276 to 2,393 s each on 16 vCPUs (AMD EPYC).", "r²SCAN+rVV10 relaxation, with the learned potential PET-MAD choosing the steps, 10 runs (154 to 164 atoms): 107 to 509 s each on 16 vCPUs (AMD EPYC, Intel Xeon).", "r²SCAN+rVV10 single point, with a search for lower electronic states, 9 runs (154 to 164 atoms): 56 to 134 s each on 16 vCPUs (AMD EPYC, Intel Xeon).", "search for a molecule's low forms with the learned potential OrbMol-v2, 2 runs (10 atoms): 18 to 21 s each on 8 vCPUs (AMD EPYC).", "search for the step's paths with the learned potential PET-MAD and D3(BJ) (164 atoms): 6,845 s on 16 vCPUs (AMD EPYC).", "r²SCAN+rVV10 relaxation of a molecule in the DFT code, with the learned potential PET-MAD choosing the steps (10 atoms): 19 s on 8 vCPUs (AMD EPYC).", "r²SCAN+rVV10 single point of a molecule in the DFT code, with a search for lower electronic states, 3 runs (10 atoms): 34 to 54 s each on 8 vCPUs (AMD EPYC).", "r²SCAN+rVV10 search for saddles and their ends in the DFT code, with the learned potential PET-MAD choosing the steps (164 atoms): 1,594 s on 16 vCPUs (Intel Xeon).", "search for the lowest product with the learned potential PET-MAD and D3(BJ) (164 atoms): 395 s on 16 vCPUs (AMD EPYC).", "rev-vdW-DF2 single point, with a search for lower electronic states, 3 runs (154 atoms): 43 to 64 s each on 16 vCPUs (AMD EPYC).", "RPBE single point, with a search for lower electronic states, 3 runs (154 atoms): 32 to 62 s each on 16 vCPUs (AMD EPYC, Intel Xeon).", "HSE06-D3(BJ) single point, with a search for lower electronic states, 3 runs (154 atoms): 13 to 18 s each on one H200.", "ωB97M-V single point, with a search for lower electronic states, 3 runs (154 atoms): 26 to 33 s each on one H200.", "r²SCAN+rVV10 relaxation of a molecule in the DFT code, with the learned potential OrbMol-v2 choosing the steps, 2 runs (10 atoms): 19 to 28 s each on 16 vCPUs (AMD EPYC).", "rev-vdW-DF2 single point of a molecule in the DFT code, with a search for lower electronic states, 2 runs (10 atoms): 22 to 37 s each on 8 vCPUs (AMD EPYC).", "RPBE single point of a molecule in the DFT code, with a search for lower electronic states, 2 runs (10 atoms): 12 to 16 s each on 8 vCPUs (AMD EPYC).", "HSE06-D3(BJ) single point of a molecule in the DFT code, with a search for lower electronic states, 2 runs (10 atoms): 29 to 37 s each on 8 vCPUs (AMD EPYC).", "a run of the DFT code that needed more memory, 2 runs (10 atoms): 33 to 49 s each on 8 vCPUs (AMD EPYC).", "ωB97M-V single point of a molecule in the DFT code, with a search for lower electronic states, 2 runs (10 atoms): 17 to 19 s each on one H200."]}